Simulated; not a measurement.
{"film": "amorphous In–Ga–Zn oxide (In:Ga:Zn = 1:3:6)", "defect": "two H in an oxygen vacancy", "series": "Pairs of H in oxygen vacancies in amorphous In–Ga–Zn oxide (In:Ga:Zn = 1:3:6), from site to site", "method": "Plane-wave PAW DFT in our DFT code, at the one k-point (¼, ¼, ¼) and at the film's own fixed lattice. r²SCAN found the structures, with the middle of a smooth cutoff at 330 eV in the searches and then at 540 eV. HSE06, DD-PBE0 and HISS are single points at those structures, at 510 eV. DD-PBE0 has 1/ε∞ = 0.288 of exact exchange, by the film's calculated ε∞, and HISS is a double range-separated hybrid. An even number of electrons was relaxed without spin, and then tested for a lower magnetic state in r²SCAN, but in the hybrids only at saddles with a narrow gap. \"HSE06, relaxed\" is no single point, but has each structure converged again in HSE06. At each charge DFT relaxed starting structures about the site, and for a full shell that stayed there a learned potential proposed more. The lowest form at the site was taken, which needn't be the lowest in the cell. Where hops were searched, it then settled, step by step, into any lower minimum that it reaches with its electrons kept, either over less than 0.2 eV or, if that minimum is no hop away, by a way no higher than its lowest hop. Values are for the settled form unless they say otherwise. At charge 0 only forms with both H on metals were searched, and others may lie lower. At +2, which was searched less widely, the pair is H₂, or one H on metal with a hydroxyl near it. A hop moves an O or H by over 1.5 Å to another site, or changes what an H is bonded to. It keeps any trapped electrons at every minimum and saddle on its way, and in r²SCAN has a barrier back of at least 0.15 eV. Its barrier is r²SCAN's highest saddle over the start, with no zero-point energy or correction for images. Where it has several, those within 0.1 eV of that one were tested too, and some lower ones, as where its prefactor is large. Its rate adds the waiting time over any of them that lengthens the wait by a quarter or more in some method. An untested one may still be the slowest. A rate is along that one way, and counts no time in any minimum but the start. A hop's end may fall further. A single hop may be undone, so these aren't the activation energies of diffusion. Climbing-image nudged elastic bands (NEBs) ran towards the likeliest neighbouring minima. A saddle was sought at each hump, and any that converged was relaxed down both sides, until saddles, or NEBs with no hump, joined the two ends, or a few rounds had run. The lowest hops found are given, with each sort of end in turn. Rates are from harmonic transition-state theory with quantum modes and no thermal expansion, times Skodje and Truhlar's tunnelling factor for a parabolic barrier. A prefactor is one saddle's rate divided by exp(−barrier/kT), so it includes the zero-point energy, which the barrier leaves out. Every method's rate has r²SCAN's prefactor, in which any other mode within 15 cm⁻¹ of zero counts as 15. The modes are the whole cell's, at the lower cutoff. Structures and charges are r²SCAN's. In, Ga and Zn count as bonded to O within 2.65, 2.35 and 2.5 Å, and to H within 2.45, 2.2 and 2.25. A bond to O is broken or made if it passes that by 0.15 Å on both sides. Coordinates are in Å from the O, the vacant site, the H or the middle of two H.", "film's_making": "The film is modelled by 8 cubic, periodic and stoichiometric cells of 154 atoms, with no surface and no hydrogen of their own. A learned potential cooled each from a melt, at 10 K/ps from 1,900 to 700 K, at no pressure. r²SCAN relaxed the cells to zero pressure, though a cube keeps a shear stress of about 1 GPa, and aged them: it put a vacancy (neutral, and +2) or a proton at each O, or a hydride beside each metal atom, relaxed, undid that and relaxed again, and kept any form that was over 0.04 eV lower with no O–O or metal–metal bond. A wider search can still find lower ones. A sputtered or ALD film isn't made so, and its structure may differ.", "known_errors": "At 34 sites r²SCAN's search was repeated with twice the effort and another seed. Of their 50 lowest barriers, 37 stayed within 0.05 eV. The rest moved by a median of 24%, and three several-fold, mostly as the defect began in another form. At the full cutoff and with opposite finite differences, 12 hops' r²SCAN prefactors moved by 0.08 of a decade (root mean square; 20%), but the harmonic approximation itself wasn't tested. Converged again in cells eight times as large, in r²SCAN at the lower cutoff, 61 barriers moved by 0.10 eV (root mean square; 12% of their mean), and most where the defect rearranges the film widely. Nine more had saddles whose filled level lay over r²SCAN's conduction edge or within 0.3 eV of it, and at least four of those ionised. Even with their electrons kept at the defect, the nine fell by 25% on average (17% in HSE06 at those structures), and two by over 75%. At the same structures, 31 r²SCAN barriers differed in VASP by 0.05 eV (root mean square; 6%). Against the RPA at the same structures, 36 barriers of defects with H were on average 12% lower in r²SCAN, and 7 to 8% in HSE06 and DD-PBE0, while HISS's scattered by 12%. For 24 of bare vacancies, the root mean square difference was 5% in HSE06 and DD-PBE0, 10% in r²SCAN and 14% in HISS.", "lab_check": "We found no measured barrier or rate that is known to be this defect's, so these values are unchecked. Models of films' anneals and transistors' drift that were built on like calculations have missed their tests against measurements.", "cell": {"atoms": "In7 Ga21 Zn42 O84", "side_Å": 12.43, "film's_density_g/cm³": 5.44}, "site": "cell 6, site 96 (In3Zn), an O that was chosen at random, apart from its cell's others", "charges": [{"charge": "0", "start": {"vacant_O_site_in_the_perfect_film": {"its_metals_(and_how_many_O_each_has)": "In at 2.12 Å (5 O), Zn at 2.15 Å (5 O), In at 2.29 Å (6 O), In at 2.41 Å (6 O)", "Bader_charge_e": -1.3, "electron's_potential_energy_over_the_mean_at_O_eV": 0.44}, "hydrogen_is": "two H on metals", "hydrogen": [{"nearest_O_Å": 2.467, "its_metals": "In at 1.84 Å (4 O), In at 2.10 Å (5 O)", "other_H_Å": 2.124, "Bader_charge_e": -0.44}, {"nearest_O_Å": 2.596, "its_metals": "Zn at 1.64 Å (4 O), In at 1.95 Å (5 O)", "other_H_Å": 2.124, "Bader_charge_e": -0.46}]}, "search": "31 relaxations at neighbouring places, 25 NEBs and 20 saddles", "ionising": "It can give electrons to the conduction band, as it becomes H₂. In r²SCAN the lowest such way found has its top 0.83 eV over the start. That is only an upper bound, and has no rate, since the band lies well over its true edge at this k-point.", "hops": [{"hop": "H moves among the metals", "saddles_on_the_way": 2, "at_the_highest": "a rearrangement on the way", "H_moves_Å": [1.67, 1.34], "film's_change": {"furthest_move": "O by 1.41 Å", "move_over_0.5_Å": "6 O, 1 In, 1 Zn and 1 Ga", "bonds_broken": "3 In–O, 1 Ga–O and 1 Zn–O", "bonds_made": "2 In–O, 1 Ga–O and 1 Zn–O"}, "saddle": {"its_unstable_mode_moves_most": "O", "hydrogen": [{"nearest_O_Å": 2.524, "its_metals": "In at 1.76 Å (4 O), Zn at 1.94 Å (4 O)", "other_H_Å": 2.439, "Bader_charge_e": -0.41}, {"nearest_O_Å": 2.6, "its_metals": "In at 1.82 Å (4 O)", "other_H_Å": 2.439, "Bader_charge_e": -0.45}], "moving_O's_metals": "Zn at 1.90 Å (4 O), Zn at 1.95 Å (4 O), In at 2.10 Å (5 O)", "atoms_within_3.5_Å_of_the_moving_O_xyz": "O 0.00 0.00 0.00; Zn 0.69 1.69 -0.52; Zn -0.46 0.36 1.86; In -0.18 -1.92 -0.83; H 1.05 -0.83 2.14; O -2.22 -1.94 -0.32; In 2.35 -1.43 1.12; O 1.46 1.27 -2.36; O 1.87 -2.40 -0.64; O -1.67 1.93 1.79; O 2.65 1.67 0.43; Ga -0.35 1.44 -3.01; O -1.38 -1.01 2.97; O 0.51 3.41 0.36; O -1.21 2.64 -1.93", "imaginary_wavenumber_cm⁻¹": 37}, "end": {"hydrogen_is": "two H on metals", "hydrogen": [{"nearest_O_Å": 2.67, "its_metals": "In at 1.85 Å (4 O), Zn at 1.86 Å (4 O)", "other_H_Å": 2.507, "Bader_charge_e": -0.44}, {"nearest_O_Å": 2.681, "its_metals": "In at 1.80 Å (4 O), In at 2.40 Å (4 O)", "other_H_Å": 2.507, "Bader_charge_e": -0.43}]}, "end_over_the_start_eV": {"r²SCAN": 0.43, "HSE06": 0.39, "DD-PBE0": 0.37, "HISS": 0.38, "HSE06, relaxed": 0.38}, "barrier_eV": {"r²SCAN": 0.59, "HSE06": 0.58, "DD-PBE0": 0.59, "HISS": 0.68, "HSE06, relaxed": 0.58}, "barrier's_range_across_methods": {"eV": 0.1, "percent_of_their_mean": 17}, "zero-point_change_eV": -0.06, "rates": {"100 °C": {"prefactor_THz": 39.0, "log10_of_the_rate_per_second": {"r²SCAN": 5.6, "HSE06": 5.7, "DD-PBE0": 5.6, "HISS": 4.4, "HSE06, relaxed": 5.8}, "range_in_decades": 1.4, "H's_rate_over_D's": 1.2}, "250 °C": {"prefactor_THz": 29.0, "log10_of_the_rate_per_second": {"r²SCAN": 7.8, "HSE06": 7.9, "DD-PBE0": 7.8, "HISS": 6.9, "HSE06, relaxed": 7.9}, "range_in_decades": 1.0, "H's_rate_over_D's": 1.1}, "400 °C": {"prefactor_THz": 26.0, "log10_of_the_rate_per_second": {"r²SCAN": 9.0, "HSE06": 9.1, "DD-PBE0": 9.0, "HISS": 8.3, "HSE06, relaxed": 9.1}, "range_in_decades": 0.8, "H's_rate_over_D's": 1.0}}}, {"hop": "from two H on metals to H₂", "saddles_on_the_way": 1, "at_the_highest": "a rearrangement on the way", "H_moves_Å": [1.88, 0.71], "film's_change": {"furthest_move": "Zn by 1.03 Å", "move_over_0.5_Å": "1 Zn", "bonds_made": "1 Zn–O"}, "saddle": {"its_unstable_mode_moves_most": "Zn", "hydrogen": [{"nearest_O_Å": 2.618, "its_metals": "In at 2.28 Å (4 O)", "other_H_Å": 0.8, "Bader_charge_e": 0.04}, {"nearest_O_Å": 2.417, "its_metals": "Zn at 1.88 Å (3 O), In at 2.17 Å (5 O)", "other_H_Å": 0.8, "Bader_charge_e": -0.21}], "atoms_within_3.5_Å_of_the_moving_H_xyz": "H 0.00 0.00 0.00; H -0.62 -0.02 -0.50; In 1.28 -0.96 1.63; Zn -2.25 0.17 0.42; In -0.15 0.73 -2.49; O -1.38 1.72 1.41; In 2.37 1.12 -0.54; O -0.53 -2.29 1.35; O 0.56 2.41 -1.16; O 1.88 0.12 -2.29; O -0.70 -1.56 -2.43; In -0.70 -2.84 -0.66; O -2.53 -1.60 -0.39; O -2.20 0.83 -2.12; Zn -0.53 3.12 0.34; O 3.30 -0.23 0.84; In -0.56 1.04 3.23", "imaginary_wavenumber_cm⁻¹": 63}, "end": {"hydrogen_is": "H₂", "hydrogen": [{"nearest_O_Å": 2.454, "its_metals": "Zn at 2.16 Å (4 O)", "other_H_Å": 0.762, "Bader_charge_e": -0.02}, {"nearest_O_Å": 2.14, "its_metals": "Zn at 2.04 Å (4 O), In at 2.26 Å (5 O)", "other_H_Å": 0.762, "Bader_charge_e": -0.04}], "trapped_electrons": {"of_the_highest_filled_level": "In with 4 O has 24% (and gains 0.82 e), In with 5 O has 6% (and gains 0.17 e)", "closest_of_those_metals": "In–In at 3.14 Å, against 3.28 in the perfect film"}}, "end_over_the_start_eV": {"r²SCAN": 0.63, "HSE06": 0.68, "DD-PBE0": 0.74, "HISS": 0.88}, "barrier_eV": {"r²SCAN": 0.81, "HSE06": 0.89, "DD-PBE0": 0.96, "HISS": 1.12, "HSE06, relaxed": 0.88}, "barrier's_range_across_methods": {"eV": 0.31, "percent_of_their_mean": 33}, "zero-point_change_eV": -0.01, "rates": {"100 °C": {"prefactor_THz": 7.5, "log10_of_the_rate_per_second": {"HSE06": 0.9, "DD-PBE0": -0.1, "HISS": -2.3, "HSE06, relaxed": 0.9}, "range_in_decades": 3.2, "H's_rate_over_D's": 0.7}, "250 °C": {"prefactor_THz": 9.6, "log10_of_the_rate_per_second": {"HSE06": 4.4, "DD-PBE0": 3.7, "HISS": 2.2, "HSE06, relaxed": 4.5}, "range_in_decades": 2.3, "H's_rate_over_D's": 0.7}, "400 °C": {"prefactor_THz": 12.0, "log10_of_the_rate_per_second": {"HSE06": 6.4, "DD-PBE0": 5.9, "HISS": 4.6, "HSE06, relaxed": 6.4}, "range_in_decades": 1.8, "H's_rate_over_D's": 0.8}}, "notes": ["At the saddle, in r²SCAN, the highest filled level lies over the conduction edge or within 0.3 eV of it, so in a larger cell the band may take its electrons.", "At the end, in r²SCAN, the highest filled level lies over the conduction edge or within 0.3 eV of it, so in a larger cell the band may take its electrons.", "At the end, relaxing in HSE06 led to another structure, with a move of 0.7 Å, so that has no value."]}, {"hop": "from two H on metals to one H on metal and a hydroxyl", "saddles_on_the_way": 1, "H_moves_Å": [2.17, 0.54], "film's_change": {"furthest_move": "Zn by 0.63 Å", "move_over_0.5_Å": "1 Zn", "bonds_broken": "1 Ga–O and 1 Zn–O"}, "saddle": {"its_unstable_mode_moves_most": "H", "hydrogen": [{"nearest_O_Å": 1.326, "next_O_Å": 2.9, "between_those_O_Å": 3.13, "nearest_O's_metals": "Zn at 1.98 Å (4 O), Zn at 2.12 Å (4 O), In at 2.16 Å (5 O), Zn at 2.32 Å (4 O)", "its_metals": "In at 2.10 Å (4 O), In at 2.25 Å (5 O)", "other_H_Å": 2.018, "Bader_charge_e": 0.1}, {"nearest_O_Å": 2.542, "its_metals": "Zn at 1.65 Å (4 O), In at 1.91 Å (5 O)", "other_H_Å": 2.018, "Bader_charge_e": -0.47}], "atoms_within_3.5_Å_of_the_moving_H_xyz": "H 0.00 0.00 0.00; O -1.01 0.84 0.18; H -0.49 -0.80 -1.79; In 1.19 -1.69 0.38; In -0.47 0.25 2.19; Zn -2.06 -0.62 -1.29; Zn -0.34 2.35 -0.91; O 1.38 1.43 2.11; O 0.93 -1.25 2.51; O 0.73 1.61 -2.41; In 2.45 0.36 -1.83; O -0.47 -3.11 0.04; O -2.22 -1.15 2.02; Zn -3.01 1.14 0.84; O 3.22 -1.05 -0.44", "imaginary_wavenumber_cm⁻¹": 1386}, "end": {"hydrogen_is": "one H on metal and a hydroxyl", "hydrogen": [{"nearest_O_Å": 0.996, "next_O_Å": 2.74, "between_those_O_Å": 3.0, "nearest_O's_metals": "Zn at 2.02 Å (4 O), Zn at 2.03 Å (4 O), In at 2.15 Å (5 O)", "other_H_Å": 1.496, "Bader_charge_e": 0.55}, {"nearest_O_Å": 2.47, "its_metals": "Zn at 1.61 Å (3 O), In at 2.24 Å (5 O)", "other_H_Å": 1.496, "Bader_charge_e": -0.47}], "trapped_electrons": {"of_the_highest_filled_level": "In with 4 O has 26% (and gains 0.83 e), In with 5 O has 7% (and gains 0.20 e)", "closest_of_those_metals": "In–In at 3.05 Å, against 3.28 in the perfect film"}}, "end_over_the_start_eV": {"r²SCAN": 0.51, "HSE06": 0.48, "DD-PBE0": 0.52, "HISS": 0.64, "HSE06, relaxed": 0.48}, "barrier_eV": {"r²SCAN": 1.32, "HSE06": 1.35, "DD-PBE0": 1.42, "HISS": 1.63, "HSE06, relaxed": 1.35}, "barrier's_range_across_methods": {"eV": 0.31, "percent_of_their_mean": 22}, "zero-point_change_eV": -0.08, "rates": {"100 °C": {"prefactor_THz": 1900.0, "log10_of_the_rate_per_second": {"r²SCAN": -2.5, "HSE06": -3.0, "DD-PBE0": -3.9, "HISS": -6.7, "HSE06, relaxed": -3.0}, "range_in_decades": 4.2, "H's_rate_over_D's": 4.9}, "250 °C": {"prefactor_THz": 460.0, "log10_of_the_rate_per_second": {"r²SCAN": 2.0, "HSE06": 1.6, "DD-PBE0": 1.0, "HISS": -1.0, "HSE06, relaxed": 1.6}, "range_in_decades": 3.0, "H's_rate_over_D's": 2.3}, "400 °C": {"prefactor_THz": 290.0, "log10_of_the_rate_per_second": {"r²SCAN": 4.6, "HSE06": 4.3, "DD-PBE0": 3.8, "HISS": 2.3, "HSE06, relaxed": 4.3}, "range_in_decades": 2.3, "H's_rate_over_D's": 1.8}}, "notes": ["At the end, in r²SCAN, the highest filled level lies over the conduction edge or within 0.3 eV of it, so in a larger cell the band may take its electrons."]}]}], "note_on_the_runs": "A run of rough relaxations has up to four, with the time of all and the steps of the longest.", "run_times": ["rough r²SCAN relaxations of a search, in our DFT code, 8 runs (155 atoms): 292 to 820 s each on 8 vCPUs (AMD EPYC).", "rough r²SCAN bands, with their saddles and descents, in our DFT code, 25 runs (155 atoms): 132 to 2,061 s each on 8 vCPUs (AMD EPYC).", "r²SCAN saddle search and single point, in our DFT code, 4 runs (155 atoms): 267 to 390 s each on 8 vCPUs (AMD EPYC, Intel Xeon).", "single points in HSE06, DD-PBE0, HISS, with the search for lower states, in our DFT code, 6 runs (155 atoms): 36 to 100 s each on one H200.", "HSE06 saddle search and single point, in our DFT code, 3 runs (155 atoms): 24 to 63 s each on one H200.", "r²SCAN relaxation and single point, in our DFT code, 3 runs (155 atoms): 199 to 318 s each on 8 vCPUs (AMD EPYC, Intel Xeon).", "HSE06 relaxation and single point, in our DFT code, 3 runs (155 atoms): 20 to 29 s each on one H200.", "the whole cell's rough r²SCAN force constants, by finite differences, in our DFT code, 4 runs (155 atoms): 132 to 169 s each on one H200.", "the whole cell's rough r²SCAN force constants, by finite differences, in our DFT code (155 atoms): 163 s on one H100.", "single points in r²SCAN, HSE06, DD-PBE0, HISS, with the search for lower states, in our DFT code, 2 runs (155 atoms): 40 to 46 s each on one H100."]}